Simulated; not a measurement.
{"capacitor": "A film of polar (Pca2₁) Hf₀.₅Zr₀.₅O₂ (001), 8 cation planes thick, at the polar bulk's lattice, between Ti-ended TiN(111) electrodes, polarised upwards, with one O vacancy between cation planes 5 and 6, on a site that is fourfold in the bulk", "model": "It's a periodic stack at 0 K, which starts as one domain with abrupt, coherent interfaces, though the search may move their outermost anions. One slab of the electrode joins the film's top to the next image's bottom, which shorts the capacitor. The cell's area is 79.2 Å², each plane has 6 of the film's cations, and the electrodes are strained onto it. The alloy is one ordered arrangement, with the same composition in every layer, so its gap can differ from a random alloy's. Unless a change is named, the film starts stoichiometric, with each face ending in half of a plane of O, one for each outermost cation. Polarisation is counted from the cubic fluorite's, with every O kept between its two planes of cations.", "method": "Plane-wave PAW DFT in VASP 6.6.1 at 520 eV, with 2 irreducible k-points, Gaussian smearing of 0.15 eV and no spin. For each face the learned potential PET-MAD proposed structures, from a basin-hopping search of the registry and the outermost atoms' places, at one orientation of the electrode. Where it found several low ones, they were ranked by three DFT steps each, in a film of 6 cation planes whose middle was held as in the bulk. The whole stack's atoms and its third cell vector were then relaxed in r²SCAN+rVV10, with PET-MAD proposing the steps. Every other method is a single point on that structure. In that relaxed stack PET-MAD tried 6 anions to take. After three DFT steps its best starts had 0.00 eV, 0.17 eV and 0.00 eV (from the unrelaxed site) over the one that was relaxed in r²SCAN+rVV10, as a neutral cell. The defect repeats every 79 Å² (1.3×10¹⁴ cm⁻²), with its nearest image 5.2 Å away. A defect can trade electrons with the electrodes, and a charged one is then a sheet of charge, which can cost more than a dilute one would. The O goes to O₂ at 0 K, with no zero-point energy or correction of the molecule's binding. Where atoms took each other's sites, the defect is given where it ended. The emptied site is carried with the cation planes beside it. The bands' shifts are those of the electrostatic potential at the cations. A barrier is the distance from the Fermi level to the film's band edge, extrapolated to its outermost cations along the straight line of the electrostatic potential at its middle's atoms, whose slope is the field. In a polar (001) fluorite that line is fitted with a tail from each face, which falls to 31% a plane, so its field is the one that the middle would have without the faces' distortions. r²SCAN+rVV10's edges are those of a crystal that repeats the film's middle, on a Γ-centred mesh and without spin–orbit coupling. A layer's offset is null where it lacks a fifth or more of the bulk's anions.", "known_errors": "These energies have no measured values to be checked against. Faces of nearly the same energy can have very different barriers, and the search can miss a lower one. Between HfO₂, Hf₀.₅Zr₀.₅O₂ and ZrO₂ on one electrode, beyond the usual shift between those films, 30% of the barriers differed by over 0.25 eV (14% of their mean), and the worst by 2.5 eV, which can reverse the change on switching. So such a difference may come from the face that was found, and not from the film or electrode.", "numerical_checks": "The relaxation took 7 DFT points, and left a largest force of 0.024 eV/Å. A single point with spin ended with moments of up to 0.27 µB, on Ti, and an energy 0.116 eV a cell lower.", "the_film's_bulk": {"lattice": "stress-free", "atoms_in_its_cell": 12, "that_cell's_r²SCAN+rVV10_edges_A": [5.245, 5.035, 5.057], "angles_deg": [90.0, 90.0, 90.0], "gaps_eV": {"r²SCAN+rVV10": 4.59, "PBEsol": 4.03, "LDA": 3.97, "RPBE": 4.14, "TASK": 5.33, "HSE06": 5.75}, "the_polar_phase's_r²SCAN+rVV10_polarisation_across_the_film_uC_per_cm2": 54.7, "its_PBEsol_optical_permittivity": 5.22}, "the_electrodes": {"crystal": "rock-salt TiN", "face": "Ti-ended TiN(111)", "r²SCAN+rVV10_bulk_a_b_c_A": [4.222, 4.222, 4.222], "principal_strains_to_fit_the_film_percent": [1.4, 1.2], "atomic_planes": 7, "atoms_in_its_first_plane": {"Ti": 10}}, "energy_to_make_it_eV": {"r²SCAN+rVV10": 6.46, "PBEsol": 6.01, "LDA": 6.51, "RPBE": 5.41, "the_methods_agree_in_sign": "yes", "PBEsol_on_a_finer_k-mesh": 6.01, "r²SCAN+rVV10_with_spin": 6.45}, "without_the_defect": {"outcome": "It stays polar, with 90% of the bulk's polarisation across its middle, though at a face it became distorted.", "r²SCAN+rVV10_barriers_at_the_bottom_and_top_eV": {"for_electrons": [0.93, 0.39], "for_holes": [3.65, 4.19]}, "r²SCAN+rVV10_upward_field_MV_per_cm": -3.1}, "r²SCAN+rVV10_surroundings": {"the_emptied_site": {"height_above_the_bottom_cation_plane_A": 11.36, "its_nearest_atoms_before_A": "Zr 2.14; Zr 2.16; Hf 2.21; Hf 2.23; O 2.51; O 2.53; O 2.54; O 2.63", "and_after_A": "Zr 2.13; Zr 2.13; Hf 2.20; Hf 2.29; O 2.41; O 2.43; O 2.51; O 2.57"}, "electrons_that_the_electrode's_own_atoms_gain_at_the_bottom_and_top_by_Bader": [-0.02, 0.0], "cation_planes_from_the_bottom": {"height_A": [0.0, 2.49, 5.03, 7.56, 10.08, 12.61, 15.12, 17.42], "cations'_offset_above_their_layer's_anions_A": [null, 0.26, 0.27, 0.27, 0.26, 0.26, 0.18, null], "that_offset_in_the_bulk_A": [0.29, 0.29, 0.29, 0.29, 0.29, 0.29, 0.29, 0.29], "states_at_the_Fermi_level_per_eV_and_cation": [0.23, 0.013, 0.0019, 0.00049, 0.0028, 0.018, 0.063, 0.33], "cations'_mean_Bader_charge_e": [2.19, 2.67, 2.67, 2.67, 2.54, 2.55, 2.53, 1.96], "that_offset_without_the_defect_A": [null, 0.25, 0.26, 0.26, 0.26, 0.26, 0.18, null], "the_defect's_shift_of_the_bands_against_the_Fermi_level_eV": [-0.01, -0.02, -0.01, -0.01, 0.09, 0.09, -0.01, -0.01]}}, "r²SCAN+rVV10_structure": {"formula": "O95Hf24Zr24Ti40N30", "cell_A": [[5.245, 0.0, 0.0], [0.005, 15.105, 0.0], [0.885, -7.552, 29.91]], "only_these_atoms_are_printed": "those within 4.5 Å of the defect", "the_emptied_site_x_y_z_A": [1.45, 13.95, 11.36], "atoms_x_y_z_A": "Zr 2.84 14.95 7.57; Hf 0.24 12.61 7.61; O 1.97 1.55 8.25; O 4.60 0.86 8.27; O 1.99 11.63 8.27; O 3.93 13.58 8.83; O 1.29 13.97 8.93; Zr 2.52 2.50 10.06; Hf 5.09 14.96 10.07; Zr 2.56 12.61 10.15; O 0.80 11.60 10.78; O 0.73 1.50 10.80; O 3.34 0.81 10.81; O 3.44 10.89 10.85; O 4.15 13.60 11.39; Hf 0.22 2.55 12.56; Hf 0.27 12.55 12.58; Zr 2.81 14.87 12.71; O 1.93 1.55 13.17; O 4.68 10.83 13.37; O 2.00 11.55 13.38; O 4.51 0.97 13.53; O 1.21 13.96 13.76; O 4.00 13.42 13.89; Zr 2.46 12.69 15.11; Hf 4.83 14.91 15.18"}, "run_times": ["r²SCAN+rVV10 relaxation of the film's bulk crystal in VASP (12 atoms): 974 s on 32 vCPUs (AMD EPYC).", "r²SCAN+rVV10, PBEsol, LDA, RPBE, TASK band edges of the film's bulk crystal in VASP (12 atoms): 110 s on 32 vCPUs (AMD EPYC).", "HSE06 band edges of the film's bulk crystal in VASP (12 atoms): 2,856 s on 32 vCPUs (AMD EPYC).", "r²SCAN+rVV10 Berry phases and PBEsol optical permittivity of the film's bulk crystal in VASP (12 atoms): 1,084 s on 32 vCPUs (AMD EPYC).", "r²SCAN+rVV10 relaxation of an electrode's bulk crystal in VASP (8 atoms): 752 s on 16 vCPUs (AMD EPYC).", "r²SCAN+rVV10 relaxation and single points of a molecule in VASP (2 atoms): 313 s on 16 vCPUs (AMD EPYC).", "search for an interface's structure with the learned potential PET-MAD, 2 runs (142 atoms): 795 to 835 s each on 32 vCPUs (AMD EPYC).", "first relaxation of a capacitor with the learned potential PET-MAD, 8 runs (178 to 214 atoms): 18 to 47 s each on 8 vCPUs (AMD EPYC, Intel Xeon).", "r²SCAN+rVV10 relaxation of a capacitor in VASP, with steps from PET-MAD, 13 runs (178 to 214 atoms): 3,230 to 9,263 s each on 32 vCPUs (AMD EPYC, Intel Xeon).", "search for a defect's site with the learned potential PET-MAD (214 atoms): 102 s on 32 vCPUs (AMD EPYC).", "r²SCAN+rVV10 single point of a capacitor in VASP, with Bader charges by critic2, 2 runs (213 to 214 atoms): 1,898 to 2,504 s each on 32 vCPUs (AMD EPYC, Intel Xeon).", "PBEsol, LDA, RPBE single points of a capacitor in VASP, 2 runs (213 to 214 atoms): 2,857 to 4,605 s each on 32 vCPUs (AMD EPYC, Intel Xeon).", "PBEsol single point of a capacitor in VASP, 2 runs (213 to 214 atoms): 2,912 to 3,536 s each on 32 vCPUs (AMD EPYC).", "r²SCAN+rVV10 single point of a capacitor with spin in VASP, 2 runs (213 to 214 atoms): 5,437 to 5,934 s each on 32 vCPUs (AMD EPYC).", "TASK single point of a capacitor in VASP (214 atoms): 1,863 s on 32 vCPUs (AMD EPYC).", "r²SCAN+rVV10 band edges and Berry phase of a crystal that repeats the film's middle in VASP (12 atoms): 80 s on 32 vCPUs (AMD EPYC)."]}